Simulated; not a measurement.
{"formula": "CaMnSi", "space_group": "P4/nmm", "property": "orbital make-up of the electronic states", "method": {"name": "r²SCAN+rVV10, with Löwdin's projections of the states", "program": "our DFT code", "known_error": "In our tests on 61 crystals, our DFT code and VASP agreed within 0.05 eV on a centre and 1 point on a share nine times in ten, but another choice of orbitals often changes a share by 10 to 60% of itself, and typically moves a centre by 0.1 eV, or by 0.3 for an early metal's d and 0.7 for a metal's p."}, "notes": ["Our DFT code projects the states on free atoms' orbitals, made orthogonal by Löwdin's method, and our own script averages over energy, so counts and shares are approximate.", "A shell's centre is the mean energy of the middle 80% of its filled states, over all its element's atoms, and its marks are the means around their 10% and 90% points. Its count includes its share of the bonds, so a formally empty shell has one too.", "Energies are from the valence-band top, and states are counted down to −12 eV, or −17 for Si 3p. A shell may have gaps between its marks, so its centre is a mean and needn't be a level. Weight in a distant band can pull a mark far out, and the centre too.", "The shares of the highest filled and the lowest empty state are means over any states that are degenerate with them. Those within 0.3 eV can differ, since a flatter band nearby can outweigh that state.", "The rest of the states lies in shells that aren't named, such as most elements' outer s, or in no orbital, as between the atoms. Most metals' empty p shells aren't projected on, so their neighbours' counts and shares take in part of that weight.", "The empty d shell of Ca is projected on for the shares, and not for the counts.", "The d shell of Ca is wide enough to take in part of the neighbours' states, so its weight in the filled states can be too high.", "The remaining notes are on the crystal's structure and ground state.", "r²SCAN+rVV10 can choose the wrong magnetic order, or give one to a crystal that really has none."], "caution": "The crystal's structure or ground state is in some doubt; see the notes after the results.", "structure": {"origin_choice": 2, "cell": {"a": 4.182, "c": 7.035}, "sites": [["Ca", "2c", 0.25, 0.25, 0.3331], ["Mn", "2a", 0.75, 0.25, 0], ["Si", "2c", 0.25, 0.25, 0.7903]], "relaxed_in": "r²SCAN+rVV10", "starting_structure": "a guess, made by putting other elements into a known structure and scaling its cell"}, "values": {"filled_shells": {"Mn 3d": {"electrons_per_atom": 5.6, "centre_eV": -3.35, "lower_mark_eV": -4.4, "upper_mark_eV": -1.3}, "Si 3p": {"electrons_per_atom": 4.0, "centre_eV": -2.5, "lower_mark_eV": -4.5, "upper_mark_eV": -0.9}}, "shares_within_0.3_eV_of_the_valence_band_top_percent": {"Mn 3d": 47, "Si 3p": 38, "Ca 3d": 10, "the rest": 4}, "shares_within_0.3_eV_of_the_conduction_band_bottom_percent": {"Mn 3d": 49, "Ca 3d": 29, "Si 3p": 5, "the rest": 18}, "shares_of_the_highest_filled_state_percent": {"Mn 3d": 51, "Si 3p": 40, "Ca 3d": 5, "the rest": 4}, "shares_of_the_lowest_empty_state_percent": {"Ca 3d": 53, "Mn 3d": 26, "Si 3p": 5, "the rest": 16}}, "ground_state": {"method": "r²SCAN+rVV10", "program": "our DFT code", "energy_above_hull_meV_per_atom": 0, "magnetic_order": "antiferromagnetic"}, "notes_on_the_results": {"notes": ["The remaining notes are on the crystal's structure and ground state.", "The crystal's strongest bonds, judged by their lengths, formed layers before its relaxation, and now form a three-dimensional network.", "Calculated moments can open a gap as narrow as this crystal's in one that is really a metal, as r²SCAN's do in TaSe₂, though a real gap may also be wider."]}, "run_times": {"this_property": ["Our DFT code, r²SCAN+rVV10 single point with density of states, 2 runs (12 atoms, 243 k-points, 676-point k-mesh for the density of states, spin-polarised): 23 to 25 s each on 16 vCPUs (AMD EPYC).", "Of these, the runs added for the analysis of the shells (methods run: r²SCAN+rVV10) used 6.1 vCPU-minutes.", "Of these, the runs added for the analysis of the band edges (methods run: r²SCAN+rVV10) used 6.7 vCPU-minutes.", "A calculation may also rest on runs that weren't added for it."]}}